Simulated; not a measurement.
{"material": "Cmcm NbB(010) on P4₂/nmc HfO₂(001)", "family": "metals on semiconductors and insulators", "design": {"substrate": "HfO2 P4_2/nmc", "film": "NbB", "fit": 1}, "method": "One abrupt interface between two stoichiometric slabs in vacuum, at 0 K, with the film strained to the substrate. Indices are on the axes of each space group's standard setting. Each crystal was relaxed beforehand in r²SCAN+rVV10 in VASP. The learned potential PET-MAD ranked its faces and endings, and with D3 chose the arrangement, and but for magnetic metals and some other magnets set the film's thinning and inner displacements and each slab's far face, which DFT holds as they are. r²SCAN+rVV10 in our DFT code (PAW, 480 eV, dipole correction) relaxed up to 6 Å on each side of the interface, and the same atoms of each slab alone, for up to three pairs of endings. The values are those of the pair with the highest work of separation less the cost of its two cuts, which is the potential's less what the bare slabs gain in DFT. Band edges are those of the unstrained bulk crystals in HSE06, plus any spin–orbit shift from r²SCAN in VASP, lined up by the atoms' potentials in each slab's middle, and followed to the interface along any field there.", "check_against_measurements": {"summary": "The barriers were compared with published measurements on 249 pairs, whatever face was measured and with a pair's two barriers related by its measured gap, and were 0.45 eV off for electrons and 0.53 for holes (root mean square), with the largest misses on wide gaps. Their differences between two substrates under one metal beat predicting none, though for electrons only narrowly without the gaps of over 5 eV, but those between two metals on one substrate didn't: they were 0.44 eV off against 0.38, though 70% of those measured at 0.2 eV or more had the right sign. The works were compared with those of 62 pairs, mostly from liquid drops on ceramics or glass and then raised by 28% (the median by which the solid metals' calculated surface energies exceed their liquids' measured surface tensions), and were 0.76 J/m² too high on average, most of all on nitrides, SiC and diamond, and their differences were worse than predicting none (1.04 against 0.54 J/m²). The dipole is unchecked. Where two metals' barriers were calculated to differ by 0.65 eV or more, the measured difference was typically a third of that, so a ranking of metals is the calculation's, and may not hold in real contacts. The 25 electron barriers that were calculated at 0.6 eV or less, with 1.5 eV or more for holes, were 0.5 eV too low on average. About a fifth of the library was added after this comparison: most of its magnets, ordered alloys and semimetals, every crystal of over 24 atoms, and those with Pr, Nd or a noble gas. Eleven electron barriers with those metals, seven of them Cr's, were then 0.77 eV off, or 0.43 without Cr on BN, which was 2.2 eV too low. Three more were stopped unfinished.", "properties": {"electron barrier": {"bar": "missed, with an error in a change of substrate of 0.63 eV, against a bar of 0.40 and 1.31 for predicting no change", "least_change_taken_as_resolved": "0.65 eV"}, "hole barrier": {"bar": "missed, with an error in a change of substrate of 0.80 eV, against a bar of 0.40 and 1.71 for predicting no change", "least_change_taken_as_resolved": "0.8 eV"}}, "failed": {"a barrier's change between two metals on one substrate": "an error of 0.44 eV, against a bar of 0.40 and 0.38 for predicting no change", "work of separation": "an error in a change of 1.04 J/m², against a bar of 0.45 and 0.54 for predicting no change"}}, "known_limit": "Against measurements of liquid metals on crystals with a gap, this method's works of separation did worse than predicting no change. They are those of ideal, clean faces, and can be many times the measured ones, above all on diamond, SiC and nitrides.", "warnings": ["Nothing tests how far the two crystals would react in time, or whether this interface could be grown. Other faces, endings or oxygen contents can give very different values."], "substrate": {"formula": "HfO2", "space_group": "P4_2/nmc", "lattice_lengths_A": [3.564, 3.564, 5.152], "face": "(001)", "cells_in_the_ending": 1, "outer_planes_before_relaxing": "O, Hf at 1.0 Å, O at 2.1 Å, O at 2.6 Å", "on_the_relaxed_bare_face": "each element's outermost atom lies at a depth of 0.0 Å for O and 0.9 Å for Hf", "hse06_gap_eV": 6.3, "r2scan_rvv10_gap_without_spin_orbit_coupling_eV": 5.16, "spin_orbit_coupling_included": true, "bare_ionisation_energy_eV": 9.05, "bare_electron_affinity_eV": 2.75}, "film": {"formula": "NbB", "space_group": "Cmcm", "lattice_lengths_A": [3.292, 8.725, 3.164], "face": "(010)", "cells_in_the_ending": 1, "outer_planes_before_relaxing": "Nb, B at 0.8 Å, B at 1.8 Å, Nb at 2.5 Å", "on_the_relaxed_bare_face": "each element's outermost atom lies at a depth of 0.0 Å for Nb and 0.8 Å for B", "note": "The lattice lengths are the unstrained crystal's, and the bare levels the strained film's.", "bare_work_function_eV": 4.2}, "fit": "5 cells of NbB(010) on 4 of HfO₂(001), with [10-2] along [100], in 50.8 Å² and 144 atoms; the film is strained by +0.8% and −3.2% in the plane and +0.8% along its normal", "values": {"electron_barrier_eV": 1.78, "hole_barrier_eV": 4.52, "work_of_separation_J_per_m2": 2.58, "shortest_distance_across_A": 2.03, "interface_dipole_eV": -0.33}, "standard_errors": {}, "definitions": {"electron_barrier_eV": "The substrate's conduction edge less the Fermi level.", "hole_barrier_eV": "The Fermi level less the substrate's valence edge.", "work_of_separation_J_per_m2": "The energy to part the interface into two relaxed slabs, with the film still strained.", "shortest_distance_across_A": "The shortest distance between an atom of the substrate and one of the film.", "interface_dipole_eV": "How far joining raises the film's levels against the substrate's, from where a common vacuum level puts them."}, "search": ["the learned potential PET-MAD, with D3's dispersion, relaxed 32 placings, and has a work of separation of 2.54 J/m² for this one", "HfO₂ ends, before relaxing and in one cell of its face, in O, Hf at 1.0 Å, O at 2.1 Å, O at 2.6 Å", "NbB ends, before relaxing and in one cell of its face, in Nb, B at 0.8 Å, B at 1.8 Å, Nb at 2.5 Å"], "other_endings": [], "bonding": "shortest distance across 2.03 Å (Nb–O, the film's atom first); contacts within 1.17 times their covalent radii and 0.7 Å of both atoms' shortest: Nb–O 11.8 per nm² at 2.03–2.29 Å", "structure": {"cell_A": [[7.128, 0.0, 0.0], [0.0, 7.128, 0.0], [0.0, 0.0, 44.8]], "symbols": "O Hf O O Hf O O Hf O O Hf O O Hf O O Hf O O Hf O O Hf O O Hf O O Hf O O Hf O O Hf O O Hf O O Hf O O Hf O O Hf O O Hf O O Hf O O Hf O O Hf O O Hf O O Hf O O Hf O O Hf O O Hf O O Hf O O Hf O O Hf O Nb B B Nb Nb B B Nb Nb B B Nb Nb B B Nb Nb B B Nb Nb B B Nb Nb B B Nb Nb B B Nb Nb B B Nb Nb B B Nb Nb B B Nb Nb B B Nb Nb B B Nb Nb B B Nb Nb B B Nb", "substrate_atoms": 84, "positions_from_the_learned_potential_A": [[1.76, 0.01, 7.05], [1.76, 1.79, 8.0], [7.11, 1.79, 8.93], [1.76, 0.01, 9.66], [7.1, 0.0, 10.64], [7.12, 1.78, 11.63], [1.78, 0.0, 12.23], [1.78, 1.78, 13.25], [0.0, 1.78, 14.28], [1.78, 0.0, 14.78], [0.0, 0.0, 15.82], [0.0, 1.78, 16.86], [1.78, 0.0, 17.36], [1.78, 1.78, 18.4], [7.11, 1.72, 19.51], [1.82, 0.04, 19.96], [0.04, 7.09, 20.92], [6.73, 1.64, 22.11], [1.52, 0.02, 22.69], [0.97, 1.63, 23.81], [6.3, 2.14, 24.77], [1.76, 3.57, 7.05], [1.76, 5.35, 8.0], [7.11, 5.36, 8.93], [1.76, 3.57, 9.66], [7.1, 3.56, 10.64], [7.12, 5.35, 11.63], [1.78, 3.56, 12.23], [1.78, 5.35, 13.25], [0.0, 5.35, 14.28], [1.78, 3.56, 14.78], [0.0, 3.56, 15.82], [0.0, 5.35, 16.86], [1.78, 3.56, 17.36], [1.78, 5.35, 18.4], [0.01, 5.45, 19.46], [1.69, 3.54, 20.05], [7.09, 3.47, 21.12], [6.91, 5.37, 22.09], [1.27, 3.41, 22.84], [1.81, 5.29, 23.54], [0.16, 4.98, 24.77], [5.32, 0.01, 7.05], [5.32, 1.79, 8.0], [3.54, 1.79, 8.93], [5.33, 0.01, 9.66], [3.54, 0.0, 10.64], [3.56, 1.78, 11.63], [5.35, 0.0, 12.23], [5.35, 1.78, 13.25], [3.56, 1.78, 14.28], [5.35, 0.0, 14.78], [3.56, 0.0, 15.82], [3.56, 1.78, 16.86], [5.35, 0.0, 17.36], [5.35, 1.78, 18.4], [3.57, 1.9, 19.39], [5.29, 7.11, 20.04], [3.54, 7.04, 21.02], [3.46, 1.77, 21.87], [4.83, 6.99, 22.83], [4.67, 1.77, 23.55], [2.87, 2.06, 24.43], [5.32, 3.57, 7.05], [5.32, 5.35, 8.0], [3.54, 5.36, 8.93], [5.33, 3.57, 9.66], [3.54, 3.56, 10.64], [3.56, 5.35, 11.63], [5.35, 3.56, 12.23], [5.35, 5.35, 13.25], [3.56, 5.35, 14.28], [5.35, 3.56, 14.78], [3.56, 3.56, 15.82], [3.56, 5.35, 16.86], [5.35, 3.56, 17.36], [5.35, 5.35, 18.4], [3.56, 5.3, 19.44], [5.4, 3.6, 19.98], [3.59, 3.54, 20.88], [3.05, 5.24, 21.88], [5.1, 3.62, 22.66], [5.5, 5.33, 23.75], [3.6, 4.93, 24.43], [3.96, 1.41, 37.75], [4.67, 6.4, 36.99], [3.25, 7.11, 36.0], [5.39, 0.7, 35.23], [3.25, 7.11, 33.41], [3.96, 4.97, 32.64], [3.96, 1.41, 31.62], [4.67, 6.4, 30.86], [3.97, 1.41, 29.01], [4.66, 6.41, 28.24], [3.25, 7.11, 27.25], [3.91, 5.01, 26.43], [2.54, 5.69, 37.75], [3.25, 3.55, 36.99], [1.83, 4.26, 36.0], [3.96, 4.97, 35.23], [1.83, 4.26, 33.41], [2.54, 2.12, 32.64], [2.54, 5.69, 31.62], [3.25, 3.55, 30.86], [2.53, 5.69, 29.01], [3.25, 3.55, 28.23], [1.81, 4.24, 27.29], [2.59, 2.07, 26.45], [1.11, 2.84, 37.75], [1.82, 0.7, 36.99], [0.4, 1.41, 36.0], [2.54, 2.12, 35.23], [0.4, 1.41, 33.41], [1.11, 6.4, 32.64], [1.11, 2.84, 31.62], [1.83, 0.7, 30.86], [1.11, 2.84, 29.02], [1.83, 0.69, 28.24], [0.45, 1.41, 27.31], [0.98, 6.36, 26.42], [6.82, 7.11, 37.75], [0.4, 4.97, 36.99], [6.1, 5.69, 36.0], [1.11, 6.4, 35.23], [6.1, 5.69, 33.41], [6.82, 3.55, 32.64], [6.82, 7.11, 31.62], [0.4, 4.97, 30.86], [6.82, 7.11, 29.02], [0.39, 4.97, 28.25], [6.05, 5.69, 27.31], [6.8, 3.56, 26.38], [5.39, 4.26, 37.75], [6.1, 2.12, 36.99], [4.68, 2.84, 36.0], [6.81, 3.55, 35.23], [4.68, 2.83, 33.41], [5.39, 0.7, 32.64], [5.39, 4.26, 31.62], [6.1, 2.12, 30.86], [5.39, 4.26, 29.03], [6.11, 2.13, 28.25], [4.68, 2.86, 27.29], [5.52, 0.74, 26.43]], "relaxed_positions_A": [[1.76, 0.01, 7.05], [1.76, 1.79, 8.0], [7.11, 1.79, 8.93], [1.76, 0.01, 9.66], [7.1, 0.0, 10.64], [7.12, 1.78, 11.63], [1.78, 0.0, 12.23], [1.78, 1.78, 13.25], [0.0, 1.78, 14.28], [1.78, 0.0, 14.78], [0.0, 0.0, 15.82], [0.0, 1.78, 16.86], [1.78, 0.0, 17.36], [1.78, 1.78, 18.4], [7.11, 1.69, 19.48], [1.83, 0.03, 19.93], [0.05, 7.09, 20.91], [6.7, 1.61, 22.1], [1.6, 0.06, 22.62], [1.02, 1.62, 23.82], [6.31, 2.13, 24.77], [1.76, 3.57, 7.05], [1.76, 5.35, 8.0], [7.11, 5.36, 8.93], [1.76, 3.57, 9.66], [7.1, 3.56, 10.64], [7.12, 5.35, 11.63], [1.78, 3.56, 12.23], [1.78, 5.35, 13.25], [0.0, 5.35, 14.28], [1.78, 3.56, 14.78], [0.0, 3.56, 15.82], [0.0, 5.35, 16.86], [1.78, 3.56, 17.36], [1.78, 5.35, 18.4], [0.01, 5.46, 19.43], [1.67, 3.52, 20.04], [7.08, 3.47, 21.17], [6.99, 5.38, 22.09], [1.29, 3.39, 22.82], [1.79, 5.3, 23.5], [0.21, 4.96, 24.78], [5.32, 0.01, 7.05], [5.32, 1.79, 8.0], [3.54, 1.79, 8.93], [5.33, 0.01, 9.66], [3.54, 0.0, 10.64], [3.56, 1.78, 11.63], [5.35, 0.0, 12.23], [5.35, 1.78, 13.25], [3.56, 1.78, 14.28], [5.35, 0.0, 14.78], [3.56, 0.0, 15.82], [3.56, 1.78, 16.86], [5.35, 0.0, 17.36], [5.35, 1.78, 18.4], [3.57, 1.91, 19.35], [5.28, 7.09, 20.03], [3.53, 7.03, 21.05], [3.5, 1.78, 21.83], [4.81, 6.96, 22.8], [4.74, 1.75, 23.5], [2.96, 2.01, 24.4], [5.32, 3.57, 7.05], [5.32, 5.35, 8.0], [3.54, 5.36, 8.93], [5.33, 3.57, 9.66], [3.54, 3.56, 10.64], [3.56, 5.35, 11.63], [5.35, 3.56, 12.23], [5.35, 5.35, 13.25], [3.56, 5.35, 14.28], [5.35, 3.56, 14.78], [3.56, 3.56, 15.82], [3.56, 5.35, 16.86], [5.35, 3.56, 17.36], [5.35, 5.35, 18.4], [3.56, 5.27, 19.39], [5.41, 3.6, 19.96], [3.59, 3.53, 20.87], [3.05, 5.22, 21.84], [5.14, 3.63, 22.62], [5.5, 5.32, 23.78], [3.58, 4.94, 24.4], [3.98, 1.4, 37.75], [4.69, 6.39, 36.99], [3.27, 7.1, 36.0], [5.41, 0.69, 35.23], [3.27, 7.1, 33.41], [3.98, 4.96, 32.65], [3.98, 1.4, 31.62], [4.69, 6.39, 30.87], [3.98, 1.4, 29.01], [4.69, 6.41, 28.22], [3.27, 7.1, 27.28], [3.96, 5.02, 26.4], [2.56, 5.68, 37.75], [3.27, 3.54, 36.99], [1.84, 4.25, 36.0], [3.98, 4.96, 35.23], [1.84, 4.25, 33.41], [2.56, 2.11, 32.65], [2.56, 5.68, 31.62], [3.27, 3.54, 30.87], [2.56, 5.68, 29.01], [3.27, 3.54, 28.18], [1.84, 4.23, 27.26], [2.59, 2.05, 26.41], [1.13, 2.83, 37.75], [1.84, 0.69, 36.99], [0.42, 1.4, 36.0], [2.56, 2.11, 35.23], [0.42, 1.4, 33.41], [1.13, 6.39, 32.65], [1.13, 2.83, 31.62], [1.85, 0.69, 30.87], [1.13, 2.83, 29.01], [1.85, 0.67, 28.22], [0.47, 1.4, 27.3], [0.98, 6.35, 26.39], [6.83, 7.1, 37.75], [0.42, 4.96, 36.99], [6.12, 5.68, 36.0], [1.13, 6.39, 35.23], [6.12, 5.68, 33.41], [6.83, 3.54, 32.65], [6.83, 7.1, 31.62], [0.42, 4.97, 30.88], [6.83, 7.1, 29.02], [0.41, 4.96, 28.23], [6.07, 5.68, 27.31], [6.83, 3.54, 26.36], [5.41, 4.25, 37.75], [6.12, 2.11, 36.99], [4.69, 2.83, 36.0], [6.83, 3.54, 35.23], [4.69, 2.82, 33.41], [5.41, 0.69, 32.65], [5.41, 4.25, 31.62], [6.12, 2.11, 30.88], [5.4, 4.25, 29.01], [6.13, 2.12, 28.23], [4.7, 2.84, 27.27], [5.56, 0.72, 26.42]], "largest_force_eV_per_A": 0.033}, "run_times": ["structure search with the learned potential PET-MAD and D3 (144 atoms): 242 s on 16 vCPUs (Intel Xeon).", "r²SCAN+rVV10 potentials and edges of a bulk crystal in our DFT code (6 atoms): 4 s on 16 vCPUs (AMD EPYC).", "HSE06 band edges of a bulk crystal in our DFT code (6 atoms): 7 s on 16 vCPUs (AMD EPYC).", "r²SCAN+rVV10 relaxation of a slab in our DFT code, 3 runs (60 to 144 atoms): 55 to 419 s each on 16 vCPUs (AMD EPYC).", "r²SCAN+rVV10 single point of a slab in our DFT code (144 atoms): 276 s on 60 vCPUs (Intel Xeon).", "r²SCAN+rVV10 single point of a slab in our DFT code, 2 runs (60 to 84 atoms): 52 to 170 s each on 16 vCPUs (AMD EPYC)."]}